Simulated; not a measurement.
{"series": "Single impacts of H at 25 eV on bare faces of the class: group IV, along the normal, aimed at a point 0.1 Å from the highest atom of the first element in the host's formula", "what_changes": "the material or face, and with it the cell", "about": "These values are gathered from the members' own records, and the series may have further members that aren't given here. A pair of members is compared in the methods that have both. The methods disagree on it if two put it in opposite orders, each by more than any stated margin, and it's otherwise too close to tell if one is within that margin. Signs are counted likewise. A percentage is null where the mean size is within the margin. Agreement between methods doesn't show that they're right.", "quantities": [{"quantity": "the share of its energy that the projectile takes away, in %", "methods_and_checks": ["Each value is from one trajectory of a neutral atom into a slab at rest, by Born–Oppenheimer dynamics in VASP in the functional that is named. It hasn't been checked against measurements. The periodic cells are small, which can change what leaves and the damage. Such cells were tested against much larger ones with Ar, on a learned potential. Where either cell lost an atom off its top, both lost as many in about 70%. The counts of broken bonds differed by 28% of their mean. Bonds are judged by distance."], "members": [{"member": "bare Si(100), with buckled dimers (p(2×2))", "note": "In r²SCAN: The H is reflected, and keeps 21.42 eV (85.7% of its energy). Nothing else leaves within 113 fs. Its own record lists a doubt.", "r²SCAN": 85.7, "PBEsol": 85.9, "RPBE": 85.8}, {"member": "bare Si₀.₅Ge₀.₅(100), with buckled dimers (p(2×2))", "note": "In r²SCAN: The H is reflected, and keeps 22.07 eV (88.3% of its energy). Nothing else leaves within 97 fs. No bond is left broken or new. Its own record lists a doubt.", "r²SCAN": 88.3}]}, {"quantity": "the projectile's greatest depth beneath the host's highest atom, in Å", "methods_and_checks": ["Each value is from one trajectory of a neutral atom into a slab at rest, by Born–Oppenheimer dynamics in VASP in the functional that is named. It hasn't been checked against measurements."], "members": [{"member": "bare Si(100), with buckled dimers (p(2×2))", "note": "Its own record lists a doubt.", "r²SCAN": -0.63, "PBEsol": -0.63, "RPBE": -0.64}, {"member": "bare Si₀.₅Ge₀.₅(100), with buckled dimers (p(2×2))", "note": "Its own record lists a doubt.", "r²SCAN": 0.28}]}, {"quantity": "the greatest kinetic energy of any of the slab's atoms, in eV", "methods_and_checks": ["Each value is from one trajectory of a neutral atom into a slab at rest, by Born–Oppenheimer dynamics in VASP in the functional that is named. It hasn't been checked against measurements."], "members": [{"member": "bare Si(100), with buckled dimers (p(2×2))", "note": "Its own record lists a doubt.", "r²SCAN": 3.64, "PBEsol": 3.64, "RPBE": 3.65}, {"member": "bare Si₀.₅Ge₀.₅(100), with buckled dimers (p(2×2))", "note": "Its own record lists a doubt.", "r²SCAN": 3.03}]}, {"quantity": "the potential energy at the step with the greatest force on the projectile, in eV", "methods_and_checks": ["Single points in VASP on structures from one r²SCAN trajectory for each member, counted from the slab at rest and the projectile far away. All the methods share those structures, and what an impact leaves is partly chance, so their agreement doesn't make a jump between members a trend. No such energy has been checked against a measurement."], "members": [{"member": "bare Si(100), with buckled dimers (p(2×2))", "note": "Its own record lists a doubt.", "r²SCAN": 23.76, "r²SCAN+rVV10": 23.75, "PBEsol": 23.79, "RPBE": 24.07}, {"member": "bare Si₀.₅Ge₀.₅(100), with buckled dimers (p(2×2))", "note": "Its own record lists a doubt.", "r²SCAN": 23.67, "r²SCAN+rVV10": 23.66, "PBEsol": 23.65, "RPBE": 23.92}], "agreement": {"margin": 0.2, "all methods": {"on_each_member's_sign": {"agree": 2, "disagree": 0}, "on_each_pair's_order": {"agree": 0, "disagree": 0, "too_close_to_tell": 1}}, "r²SCAN+rVV10 against r²SCAN": {"on_each_member's_sign": {"agree": 2, "disagree": 0}, "on_each_pair's_order": {"agree": 0, "disagree": 0, "too_close_to_tell": 1}, "mean_difference": -0.01, "mean_absolute_difference_as_percent_of_the_mean_size": 0.0, "mean_absolute_difference_in_changes_between_members_as_percent_of_their_mean_size": null}, "PBEsol against r²SCAN": {"on_each_member's_sign": {"agree": 2, "disagree": 0}, "on_each_pair's_order": {"agree": 0, "disagree": 0, "too_close_to_tell": 1}, "mean_difference": 0.005, "mean_absolute_difference_as_percent_of_the_mean_size": 0.1, "mean_absolute_difference_in_changes_between_members_as_percent_of_their_mean_size": null}, "RPBE against r²SCAN": {"on_each_member's_sign": {"agree": 2, "disagree": 0}, "on_each_pair's_order": {"agree": 0, "disagree": 0, "too_close_to_tell": 1}, "mean_difference": 0.28, "mean_absolute_difference_as_percent_of_the_mean_size": 1.2, "mean_absolute_difference_in_changes_between_members_as_percent_of_their_mean_size": null}}}]}